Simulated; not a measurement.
{"property": "nucleation of a metal on a surface: a small cluster, flat against heaped", "metal": "Zn", "atoms": 2, "substrate": "TiN(111), with a full layer of NH in the places of the next N", "series": ["Zn clusters on TiN(111), with a full layer of NH in the places of the next N, by the number of atoms", "Clusters of 2 atoms on TiN(111), with a full layer of NH in the places of the next N, by the metal", "Clusters of 2 Zn atoms, by the substrate"], "slab": "The slab was cut from the bulk crystal, with 7 atomic layers, of which 4 are Ti. The lowest 3 are held at the bulk's places. A held layer of O covers its back. Its cell has 120 atoms. The full, ordered layer is an idealised ending.", "method": "Plane-wave PAW DFT, with a dipole correction, a 3×3 k-mesh and 0.15 eV of Gaussian smearing, from which the energies are extrapolated to none. r²SCAN+rVV10 (cutoff 570 eV) chose the structures. RPBE (510 eV) and PBEsol (510 eV) relaxed those again wherever they give a value, with no wider search. All are on r²SCAN+rVV10's lattice. In the DFT code each final energy had a search for lower electronic states with collinear spins, which doesn't try every magnetic order. There is no spin–orbit, zero-point or thermal term, and no vibrations were calculated. The free atom is in each method's lowest state, which needn't be the real atom's.", "search": "The learned potentials PET-MAD-S v1.6.0 and PET-OMat-S v1.0.0 (with D3) and a third one relaxed 350 random, grown and altered starts, and any that split or came within 4.3 Å of its periodic image was dropped. r²SCAN+rVV10 at 450 eV on a 2×2 k-mesh shifted off Γ began to relax 7 of their low structures, and went on with 4, of which 2 had the full settings. A potential also chose some of the relaxations' steps, but every structure here ends on DFT's own forces (at most 0.06 eV/Å, or 0.08 in the other relaxed methods).", "definitions": "A cluster is heaped if an atom sits on top of others, or stands over 1.2 Å above one and clearly further from the slab, so an upright one counts. Any other is called flat, and can be tilted, puckered or even three-dimensional. Either may be a saddle. One under which a bond of the slab has parted counts apart, as reacted. Reactions, alloying and defects weren't searched for. But for their difference, the energies are of the lower of flat and heaped, and a positive binding is a gain.", "known_errors": "This method missed our own marks against measurements. In r²SCAN+rVV10, dimers' binding on metals had a median error of 47% (0.09 eV; always guessing the measured median gives 34%), too strong in 6 of 14, with the right sign in 10 of 11 changes over 0.1 eV. Lone atoms' binding, nearly all on metals, had a median error of 26% (0.53 eV; always guessing the measured median gives 15%), too strong in 21 of 26, with the right sign in 48 of 62 changes over 0.1 eV. Whether the flat cluster of six is the lower gave the observed wetting in 50 of 59 pairs, and wrongly said 'wets' in 9 and 'does not wet' in 0, while guessing that metals alone are wetted gets 50. No nitride, silica or passivated face was among these. A search of twice the effort from another seed, on 25 random pairs of this sort, ended over 0.1 eV lower for 8 of 129 structures and as much higher for 1 (by at most 1.2 eV, or 11% of that one's binding against free atoms). It found 6 forms that the first hadn't, and missed 3. With a denser mesh (and a metal one layer thicker) or a wider sheet, the binding per atom of 12 clusters of four against free atoms moved by at most 0.09 eV (2%). Heaped less flat moved by at most 0.11 eV (10% of its mean size), but for one case whose new search missed the lowest heap, by 2.0 eV.", "doubts": ["Some of these results are doubtful; see the notes after them."], "energies_eV": {"binding per atom, against lone adatoms": {"r²SCAN+rVV10": 0.06, "PBEsol": 0.08}, "binding of the last atom, against a lone adatom": {"r²SCAN+rVV10": 0.13, "PBEsol": 0.15}, "energy per atom over the bulk metal": {"r²SCAN+rVV10": 1.41, "PBEsol": 1.37}, "binding per atom, against free atoms": {"r²SCAN+rVV10": 0.27, "PBEsol": 0.21}}, "agreement_on_the_sign": {"binding per atom, against lone adatoms": "all 2 methods agree"}, "changes_of_form": ["In RPBE the flat cluster fell apart."], "forms_not_found": {"heaped": "The potentials' search gave no heaped structure, so DFT tried none."}, "structures_in_r²SCAN+rVV10": {"surface_cell_ang": [[10.35, 0.0], [-5.17, 8.96]], "flat": {"shape": "a line", "raised_atoms": 0, "distances_between_neighbours_ang": [2.88], "each_atom's_nearest_in_the_slab_ang": ["H 2.58, H 2.59, H 2.65", "H 2.58, H 2.59, H 2.63"], "heights_over_the_clean_slab's_highest_atom_but_H_ang": [2.92, 2.91], "largest_move_of_a_slab_atom_but_H_ang": 0.01, "bader_charge_e": 0.04, "atoms'_Hirshfeld_moments_muB": [0.0, 0.0], "moment_of_the_cell_muB": 0.0, "work_function_eV": 3.08, "binding_within_the_cluster_lifted_off_and_frozen_eV": 0.08, "binding_of_that_frozen_cluster_to_the_slab_eV": 0.46, "distance_to_its_periodic_image_ang": 8.0, "atoms_from_its_middle_ang": ["Zn 0.01 1.44 0.01", "Zn -0.01 -1.44 -0.01"], "nearest_slab_atoms_ang": ["H 1.75 1.52 -1.90", "H 1.75 -1.50 -1.90", "H -1.00 0.01 -1.90", "H -0.91 -3.03 -1.90", "H -0.91 3.03 -1.90", "N 1.69 -1.49 -2.92", "N -0.91 0.01 -2.92", "N 1.69 1.50 -2.92"]}}, "lone_adatom": {"binding_against_the_free_atom_eV": {"r²SCAN+rVV10": 0.21, "RPBE": 0.0, "PBEsol": 0.13}, "in_r²SCAN+rVV10": {"each_atom's_nearest_in_the_slab_ang": ["H 2.61, H 2.62, H 2.62"], "heights_over_the_clean_slab's_highest_atom_but_H_ang": [2.94], "largest_move_of_a_slab_atom_but_H_ang": 0.01, "bader_charge_e": 0.02, "atoms'_Hirshfeld_moments_muB": [0.0], "moment_of_the_cell_muB": 0.0, "work_function_eV": 2.84}}, "free_atom's_unpaired_electrons": {"r²SCAN+rVV10": 0.0, "RPBE": 0.0, "PBEsol": 0.0}, "bulk_metal_cohesive_energy_eV": {"r²SCAN+rVV10": 1.69, "RPBE": 0.74, "PBEsol": 1.58}, "clean_slab_in_r²SCAN+rVV10": {"work_function_eV": 2.51}, "notes_on_the_results": {"doubts": ["The lone adatom is only metastable. A separate search found one that stretches or opens a bond of the surface, and is more strongly bound by 0.87 eV in r²SCAN+rVV10 (81% of its binding)."]}, "run_times": ["relaxations with a learned potential, and not DFT, 4 runs (121 to 122 atoms): 1 to 13 s each on one shared H100.", "search for a cluster's structures on the learned potential PET-MAD-S v1.6.0, 2 runs (121 to 122 atoms): 120 to 373 s each on 8 vCPUs (AMD EPYC, Intel Xeon).", "search for a cluster's structures on the learned potential PET-OMat-S v1.0.0, 2 runs (121 to 122 atoms): 80 to 322 s each on 8 vCPUs (AMD EPYC, Intel Xeon).", "r²SCAN+rVV10 points of a first look at a cluster (first steps chosen on PET-MAD-S v1.6.0, corrected to them), in the DFT code, 9 runs (121 to 122 atoms): 17 to 22 s each on one H100.", "r²SCAN+rVV10 points of a first look at a cluster (first steps chosen on PET-OMat-S v1.0.0, corrected to them), in the DFT code, 5 runs (121 to 122 atoms): 16 to 25 s each on one H100.", "r²SCAN+rVV10 points that relax a cluster, with the search for lower states (first steps chosen on PET-MAD-S v1.6.0, corrected to them), in the DFT code, 2 runs (121 to 122 atoms): 51 to 55 s each on one H100.", "r²SCAN+rVV10 points that relax a cluster, with the search for lower states (first steps chosen on PET-OMat-S v1.0.0, corrected to them), in the DFT code, 2 runs (121 to 122 atoms): 47 to 51 s each on one H100.", "RPBE points that relax a cluster, with the search for lower states (first steps chosen on PET-MAD-S v1.6.0, corrected to them), in the DFT code, 2 runs (121 to 122 atoms): 43 to 59 s each on one H100.", "PBEsol points that relax a cluster, with the search for lower states (first steps chosen on PET-MAD-S v1.6.0, corrected to them), in the DFT code, 2 runs (121 to 122 atoms): 33 to 40 s each on one H100.", "r²SCAN+rVV10 single points of a cluster lifted off its slab, with the search for lower states, in the DFT code (2 atoms): 18 s on one H100.", "r²SCAN+rVV10 relaxation of a clean slab (120 atoms): 692 s on 16 vCPUs (AMD EPYC).", "test of whether clusters break a slab's bonds, on the learned potential PET-MAD-S v1.6.0 (124 atoms): 98 s on 4 vCPUs (Intel Xeon).", "test of whether clusters break a slab's bonds, on the learned potential PET-OMat-S v1.0.0 (124 atoms): 94 s on 4 vCPUs (Intel Xeon).", "drawing of a cluster's random starts, 14 runs (121 to 126 atoms): 2 to 6 s each on 4 vCPUs (AMD EPYC, Intel Xeon).", "r²SCAN+rVV10 points of a first look at a cluster, in the DFT code (121 atoms): 16 s on one H100.", "r²SCAN+rVV10 points that relax a cluster (first steps chosen on PET-MAD-S v1.6.0, corrected to them), in the DFT code (121 atoms): 25 s on one H100.", "RPBE relaxation of a clean slab, 2 runs (120 atoms): 38 to 334 s each on 16 vCPUs (AMD EPYC).", "PBEsol relaxation of a clean slab, 2 runs (120 atoms): 32 to 488 s each on 16 vCPUs (AMD EPYC).", "r²SCAN+rVV10 single point of a clean slab, with the search for lower states, in the DFT code (120 atoms): 628 s on 16 vCPUs (AMD EPYC).", "r²SCAN+rVV10 states of a free atom in the DFT code (1 atoms): 24 s on 8 vCPUs (AMD EPYC).", "r²SCAN+rVV10 relaxation of a bulk metal in the DFT code (2 atoms): 16 s on 8 vCPUs (AMD EPYC).", "RPBE single point of a clean slab, with the search for lower states, in the DFT code (120 atoms): 284 s on 16 vCPUs (AMD EPYC).", "RPBE states of a free atom in the DFT code (1 atoms): 15 s on 8 vCPUs (AMD EPYC).", "RPBE relaxation of a bulk metal in the DFT code (2 atoms): 10 s on 8 vCPUs (AMD EPYC).", "PBEsol single point of a clean slab, with the search for lower states, in the DFT code (120 atoms): 279 s on 16 vCPUs (AMD EPYC).", "PBEsol states of a free atom in the DFT code (1 atoms): 13 s on 8 vCPUs (AMD EPYC).", "PBEsol relaxation of a bulk metal in the DFT code (2 atoms): 9 s on 8 vCPUs (AMD EPYC)."]}